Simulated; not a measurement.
{"property": "energy of slip along a plane", "host": "ZnO", "host_structure": "wurtzite", "slip": "slip by 1/3[-1 2 -1 0] on (1 0 -1 0)", "condition": "10×10²⁰ free electrons per cm³", "series": ["The slip by 1/3[-1 2 -1 0] on (1 0 -1 0) in wurtzite ZnO, by free carriers"], "definition": "It's the generalised stacking-fault energy: the excess over the perfect crystal, for each unit of area, as the crystal above a plane slips on that below. Its highest value is the unstable fault energy, and isn't a dislocation's Peierls barrier. On the straight path the atoms and the cell relax only along the normal. Its second half mirrors its first. No atom relaxes along the vector, and the plane keeps its smallest cell, so a lower route may exist. Where the plane has unlike gaps between its layers of atoms, the curve is for one of them, which the structure shows. The carriers have a uniform background of opposite charge in place of dopants, in the neutral crystal's lattice. The smearing weakens their binding, and a deep level can draw only on the carriers of this short cell.", "method": "r²SCAN, with plane waves and PAW, in a leaning periodic cell of 32 atoms with no vacuum, and one slip plane in its 22 Å. The learned potential PET-MAD mapped 121 shifts, up to 1.1 Å to either side of the straight path, in the unstrained neutral crystal. It found no route over 4% lower, and r²SCAN's top fell by under 2% when it was shaken and freed sideways. The plane waves faded out smoothly about a cutoff of 540 eV, with Gaussian smearing of 0.1 eV, and energies are taken to zero width. It was relaxed on 11×7×1 (generalised) k-points, and its energy is on 25×16×2 (generalised). The DFT code's search for lower electronic states ran on each final structure, and included magnetic ones. HSE06, PBEsol and LDA repeated the highest points as single points on r²SCAN's structures, at 510, 510 and 510 eV. The structures were scaled by 0.999 for PBEsol and 0.986 for LDA, which brings the pure host to that functional's own volume. HSE06 took the coarser mesh, and its energies add r²SCAN's change from that to the finer one. There is no spin–orbit coupling, and no vibration or temperature. Neighbours are listed out to 2.40 Å, or to 1.22 times the nearest one's distance if that is more.", "known_errors": "The energy of slip hasn't been checked against measurements. Cells half as long again moved six curves' tops by 0.3% on average. A search on a wider grid, with about four times the points, found no lower unbroken path for any of 20 curves drawn at random. The effect of strain or of carriers hasn't been checked against measurements.", "geometry_r2SCAN": {"vector_in_the_printed_cells_ang": [-3.236, 0.0, 0.0], "its_length_ang": 3.236, "gap_between_the_atomic_planes_ang": 1.868}, "straight_path": {"highest_energy_mJ_per_m2": {"r2SCAN": 1120, "HSE06": 1174, "PBEsol": 1065, "LDA": 1130}, "agreement": "The methods agree on the sign. They span 109, or 10% of their mean size.", "its_share_of_the_vector": 0.5, "steepest_slope_r2SCAN_GPa": 11.71, "curve_r2SCAN": {"share_of_the_vector": [0.083, 0.167, 0.25, 0.333, 0.417, 0.5], "energy_mJ_per_m2": [46.9, 191, 433, 740, 1012, 1120], "restoring_stress_GPa": [3.5, 7.19, 10.58, 11.59, 7.67, 0.0], "expansion_along_the_normal_ang": [0.0, -0.01, -0.01, 0.0, 0.03, 0.04], "shortest_distance_across_the_plane_ang": ["O–Zn 1.98", "Zn–O 2.00", "Zn–O 2.06", "Zn–O 2.15", "Zn–O 2.31", "Zn–O 2.49"]}, "at_the_highest_point_r2SCAN": {"on_the_coarser_mesh_mJ_per_m2": 1121, "nearest_inequivalent_atoms": [{"element": "Zn", "height_ang": -0.95, "neighbours_ang": "1 O at 1.979, 2 O at 1.997", "bader_charge_e": 1.27}, {"element": "O", "height_ang": -0.89, "neighbours_ang": "1 Zn at 1.979, 2 Zn at 2.007", "bader_charge_e": -1.29}, {"element": "O", "height_ang": 0.84, "neighbours_ang": "1 Zn at 1.979, 2 Zn at 2.007", "bader_charge_e": -1.29}, {"element": "Zn", "height_ang": 0.89, "neighbours_ang": "1 O at 1.979, 2 O at 1.997", "bader_charge_e": 1.27}, {"element": "Zn", "height_ang": 1.84, "neighbours_ang": "2 O at 1.976, 2 O at 2.007", "bader_charge_e": 1.25}, {"element": "O", "height_ang": 1.88, "neighbours_ang": "1 Zn at 1.956, 1 Zn at 1.978, 2 Zn at 1.997", "bader_charge_e": -1.28}], "cell_ang": [[3.236, 0.0, 0.0], [0.0, 5.212, 0.0], [-1.618, 0.0, 22.457]], "atoms_ang": ["Zn 0.000 0.007 0.918", "O 0.000 3.240 0.910", "Zn 1.618 2.612 1.843", "O 1.618 0.634 1.852", "Zn 1.618 0.007 3.722", "O 1.618 3.240 3.710", "Zn 0.000 2.612 4.644", "O 0.000 0.634 4.656", "Zn 0.000 0.007 6.529", "O 0.000 3.240 6.506", "Zn 1.618 2.612 7.445", "O 1.618 0.634 7.463", "Zn 1.618 0.007 9.335", "O 1.618 3.240 9.297", "Zn 0.000 2.612 10.286", "O 0.000 0.634 10.344", "Zn 1.618 0.007 12.131", "O 1.618 3.240 12.073", "Zn 0.000 2.612 13.082", "O 0.000 0.634 13.120", "Zn 0.000 0.007 14.972", "O 0.000 3.240 14.954", "Zn 1.618 2.612 15.888", "O 1.618 0.634 15.911", "Zn 1.618 0.007 17.773", "O 1.618 3.240 17.761", "Zn 0.000 2.612 18.695", "O 0.000 0.634 18.707", "Zn 0.000 0.007 20.574", "O 0.000 3.240 20.565", "Zn 1.618 2.612 21.499", "O 1.618 0.634 21.507"]}}, "perfect_crystal_r2SCAN": {"space_group": "P6_3mc (186)", "unstrained_cell_to_which_the_indices_refer": {"a_ang": 3.236, "b_ang": 3.236, "c_ang": 5.212, "alpha": 90.0, "beta": 90.0, "gamma": 120.0}, "bulk_modulus_at_fixed_shape_and_sites_GPa": 150, "unstrained_gap_eV": 1.26, "atoms": [{"element": "Zn", "neighbours_ang": "3 O at 1.971, 1 O at 1.978", "bader_charge_e": 1.27}, {"element": "O", "neighbours_ang": "3 Zn at 1.971, 1 Zn at 1.978", "bader_charge_e": -1.3}]}, "run_times": ["r²SCAN relaxation of the perfect crystal, in the DFT code (4 atoms): 13 s on 8 vCPUs (AMD EPYC).", "a search of paths of slip on the learned potential PET-MAD (20 atoms): 27 s on 16 vCPUs (AMD EPYC).", "r²SCAN single points of the perfect crystal, in the DFT code, in which at least one calculation stopped for want of memory (32 atoms): 1,636 s on 8 vCPUs (Intel Xeon).", "r²SCAN relaxations and single points along a slip, in the DFT code, in which at least one calculation stopped for want of memory, 6 runs (32 atoms): 397 to 2,023 s each on 16 vCPUs (AMD EPYC, Intel Xeon, Intel Xeon 6975P-C).", "r²SCAN relaxations and single points along a slip, in the DFT code (32 atoms): 155 s on 16 vCPUs (AMD EPYC).", "HSE06 single points on r²SCAN's structures, in the DFT code (32 atoms): 1,084 s on 16 vCPUs (AMD EPYC 9755).", "PBEsol search for the perfect crystal's volume, in the DFT code (4 atoms): 4 s on 8 vCPUs (AMD EPYC).", "PBEsol single points on r²SCAN's structures, in the DFT code (32 atoms): 338 s on 16 vCPUs (Intel Xeon 6975P-C).", "LDA search for the perfect crystal's volume, in the DFT code (4 atoms): 6 s on 8 vCPUs (AMD EPYC).", "LDA single points on r²SCAN's structures, in the DFT code (32 atoms): 301 s on 16 vCPUs (AMD EPYC 9755)."]}